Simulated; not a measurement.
{"series": "Ru clusters on bare wurtzite ZnO(10-10)", "what_changes": "the number of atoms", "about": "These values are gathered from the members' own records, and the series may have further members that aren't given here. A pair of members is compared in the methods that have both. The methods disagree on it if two put it in opposite orders, each by more than any stated margin, and it's otherwise too close to tell if one is within that margin. Signs are counted likewise. A percentage is null where the mean size is within the margin. Agreement between methods doesn't show that they're right.", "quantities": [{"quantity": "binding of the last atom, against a lone adatom, in eV", "methods_and_checks": ["Slab DFT in our DFT code, on the lowest flat and heaped clusters that a search with learned potentials and DFT found. Each semilocal method relaxed those, and any hybrid's or VASP's values are single points. A positive binding is a gain. One that breaks or much stretches a bond of the slab counts as reacted, and is used only where no other was found, or where most clusters react. A cluster is heaped if an atom sits on top of others, or stands over 1.2 Å above one and clearly further from the slab, so an upright one counts. Any other is called flat, and can be tilted, puckered or even three-dimensional. Either may be a saddle. This method missed our own marks against measurements. In r²SCAN+rVV10, dimers' binding on metals had a median error of 47% (0.09 eV; always guessing the measured median gives 34%), too strong in 6 of 14, with the right sign in 10 of 11 changes over 0.1 eV. Lone atoms' binding, nearly all on metals, had a median error of 26% (0.53 eV; always guessing the measured median gives 15%), too strong in 21 of 26, with the right sign in 48 of 62 changes over 0.1 eV. Whether the flat cluster of six is the lower gave the observed wetting in 50 of 59 pairs, and wrongly said 'wets' in 9 and 'does not wet' in 0, while guessing that metals alone are wetted gets 50. No nitride, silica or passivated face was among these. The search can miss a form's lowest cluster, and the slab, its mesh or a sheet's cell can be too small. A search of twice the effort from another seed, on 25 random pairs whose surface mostly stays intact, ended over 0.1 eV lower for 8 of 129 structures and as much higher for 1 (by at most 1.2 eV, or 11% of that one's binding against free atoms). It found 6 forms that the first hadn't, and missed 3. With a denser mesh (and a metal one layer thicker) or a wider sheet, the binding per atom of 12 clusters of four against free atoms moved by at most 0.09 eV (2%). Heaped less flat moved by at most 0.11 eV (10% of its mean size), but for one case whose new search missed the lowest heap, by 2.0 eV."], "members": [{"member": "2 atoms", "note": "A reacted structure lies 0.6 eV lower in r²SCAN+rVV10. In PBEsol its lone adatom is another, from a wider search. Its own record lists doubts.", "r²SCAN+rVV10": 2.17, "PBEsol": 3.14, "rev-vdW-DF2": 2.97, "HSE06+D3(BJ)": 1.84}, {"member": "3 atoms", "note": "Its flat form's atoms differ in height by 1.0 Å, so that form isn't a level layer. In PBEsol its lone adatom is another, from a wider search. Its own record lists doubts.", "r²SCAN+rVV10": 2.27, "PBEsol": 2.63, "rev-vdW-DF2": 2.36}, {"member": "4 atoms", "note": "In PBEsol its lone adatom is another, from a wider search. Its own record lists doubts.", "r²SCAN+rVV10": 2.03, "PBEsol": 3.43, "rev-vdW-DF2": 3.01}, {"member": "5 atoms", "note": "Its flat form's atoms differ in height by 1.0 Å, so that form isn't a level layer. In PBEsol its lone adatom is another, from a wider search. Its own record lists doubts.", "r²SCAN+rVV10": 2.59, "PBEsol": 3.83, "rev-vdW-DF2": 3.41}, {"member": "6 atoms", "note": "Its flat form's atoms differ in height by 1.1 Å, so that form isn't a level layer. In PBEsol its lone adatom is another, from a wider search. Its own record lists doubts.", "r²SCAN+rVV10": 3.19, "PBEsol": 4.21, "rev-vdW-DF2": 3.93}], "agreement": {"margin": 0.05, "all methods": {"on_each_member's_sign": {"agree": 5, "disagree": 0}, "on_each_pair's_order": {"agree": 7, "disagree": 3}}, "PBEsol against r²SCAN+rVV10": {"on_each_member's_sign": {"agree": 5, "disagree": 0}, "on_each_pair's_order": {"agree": 7, "disagree": 3}, "mean_difference": 0.998, "mean_absolute_difference_as_percent_of_the_mean_size": 40.7, "mean_absolute_difference_in_changes_between_members_as_percent_of_their_mean_size": 85.8}, "rev-vdW-DF2 against r²SCAN+rVV10": {"on_each_member's_sign": {"agree": 5, "disagree": 0}, "on_each_pair's_order": {"agree": 7, "disagree": 2, "too_close_to_tell": 1}, "mean_difference": 0.686, "mean_absolute_difference_as_percent_of_the_mean_size": 28.0, "mean_absolute_difference_in_changes_between_members_as_percent_of_their_mean_size": 67.9}}}, {"quantity": "energy per atom over the bulk metal, in eV", "methods_and_checks": ["Slab DFT in our DFT code, on the lowest flat and heaped clusters that a search with learned potentials and DFT found. Each semilocal method relaxed those, and any hybrid's or VASP's values are single points. A positive binding is a gain. One that breaks or much stretches a bond of the slab counts as reacted, and is used only where no other was found, or where most clusters react. A cluster is heaped if an atom sits on top of others, or stands over 1.2 Å above one and clearly further from the slab, so an upright one counts. Any other is called flat, and can be tilted, puckered or even three-dimensional. Either may be a saddle. This method missed our own marks against measurements. In r²SCAN+rVV10, dimers' binding on metals had a median error of 47% (0.09 eV; always guessing the measured median gives 34%), too strong in 6 of 14, with the right sign in 10 of 11 changes over 0.1 eV. Lone atoms' binding, nearly all on metals, had a median error of 26% (0.53 eV; always guessing the measured median gives 15%), too strong in 21 of 26, with the right sign in 48 of 62 changes over 0.1 eV. Whether the flat cluster of six is the lower gave the observed wetting in 50 of 59 pairs, and wrongly said 'wets' in 9 and 'does not wet' in 0, while guessing that metals alone are wetted gets 50. No nitride, silica or passivated face was among these. The search can miss a form's lowest cluster, and the slab, its mesh or a sheet's cell can be too small. A search of twice the effort from another seed, on 25 random pairs whose surface mostly stays intact, ended over 0.1 eV lower for 8 of 129 structures and as much higher for 1 (by at most 1.2 eV, or 11% of that one's binding against free atoms). It found 6 forms that the first hadn't, and missed 3. With a denser mesh (and a metal one layer thicker) or a wider sheet, the binding per atom of 12 clusters of four against free atoms moved by at most 0.09 eV (2%). Heaped less flat moved by at most 0.11 eV (10% of its mean size), but for one case whose new search missed the lowest heap, by 2.0 eV."], "members": [{"member": "2 atoms", "note": "A reacted structure lies 0.6 eV lower in r²SCAN+rVV10. In PBEsol its lone adatom is another, from a wider search. Its own record lists doubts.", "r²SCAN+rVV10": 3.24, "PBEsol": 3.62, "rev-vdW-DF2": 3.3}, {"member": "3 atoms", "note": "Its flat form's atoms differ in height by 1.0 Å, so that form isn't a level layer. In PBEsol its lone adatom is another, from a wider search. Its own record lists doubts.", "r²SCAN+rVV10": 2.84, "PBEsol": 3.27, "rev-vdW-DF2": 3.01}, {"member": "4 atoms", "note": "In PBEsol its lone adatom is another, from a wider search. Its own record lists doubts.", "r²SCAN+rVV10": 2.7, "PBEsol": 2.89, "rev-vdW-DF2": 2.7}, {"member": "5 atoms", "note": "Its flat form's atoms differ in height by 1.0 Å, so that form isn't a level layer. In PBEsol its lone adatom is another, from a wider search. Its own record lists doubts.", "r²SCAN+rVV10": 2.51, "PBEsol": 2.59, "rev-vdW-DF2": 2.44}, {"member": "6 atoms", "note": "Its flat form's atoms differ in height by 1.1 Å, so that form isn't a level layer. In PBEsol its lone adatom is another, from a wider search. Its own record lists doubts.", "r²SCAN+rVV10": 2.28, "PBEsol": 2.32, "rev-vdW-DF2": 2.17}], "agreement": {"margin": 0.04, "all methods": {"on_each_member's_sign": {"agree": 5, "disagree": 0}, "on_each_pair's_order": {"agree": 10, "disagree": 0}}, "PBEsol against r²SCAN+rVV10": {"on_each_member's_sign": {"agree": 5, "disagree": 0}, "on_each_pair's_order": {"agree": 10, "disagree": 0}, "mean_difference": 0.224, "mean_absolute_difference_as_percent_of_the_mean_size": 8.3, "mean_absolute_difference_in_changes_between_members_as_percent_of_their_mean_size": 48.0}, "rev-vdW-DF2 against r²SCAN+rVV10": {"on_each_member's_sign": {"agree": 5, "disagree": 0}, "on_each_pair's_order": {"agree": 10, "disagree": 0}, "mean_difference": 0.01, "mean_absolute_difference_as_percent_of_the_mean_size": 3.0, "mean_absolute_difference_in_changes_between_members_as_percent_of_their_mean_size": 30.7}}}, {"quantity": "heaped less flat, for the whole cluster (positive if flat is lower), in eV", "methods_and_checks": ["Slab DFT in our DFT code, on the lowest flat and heaped clusters that a search with learned potentials and DFT found. Each semilocal method relaxed those, and any hybrid's or VASP's values are single points. A positive binding is a gain. One that breaks or much stretches a bond of the slab counts as reacted, and is used only where no other was found, or where most clusters react. A cluster is heaped if an atom sits on top of others, or stands over 1.2 Å above one and clearly further from the slab, so an upright one counts. Any other is called flat, and can be tilted, puckered or even three-dimensional. Either may be a saddle. This method missed our own marks against measurements. In r²SCAN+rVV10, dimers' binding on metals had a median error of 47% (0.09 eV; always guessing the measured median gives 34%), too strong in 6 of 14, with the right sign in 10 of 11 changes over 0.1 eV. Lone atoms' binding, nearly all on metals, had a median error of 26% (0.53 eV; always guessing the measured median gives 15%), too strong in 21 of 26, with the right sign in 48 of 62 changes over 0.1 eV. Whether the flat cluster of six is the lower gave the observed wetting in 50 of 59 pairs, and wrongly said 'wets' in 9 and 'does not wet' in 0, while guessing that metals alone are wetted gets 50. No nitride, silica or passivated face was among these. The search can miss a form's lowest cluster, and the slab, its mesh or a sheet's cell can be too small. A search of twice the effort from another seed, on 25 random pairs whose surface mostly stays intact, ended over 0.1 eV lower for 8 of 129 structures and as much higher for 1 (by at most 1.2 eV, or 11% of that one's binding against free atoms). It found 6 forms that the first hadn't, and missed 3. With a denser mesh (and a metal one layer thicker) or a wider sheet, the binding per atom of 12 clusters of four against free atoms moved by at most 0.09 eV (2%). Heaped less flat moved by at most 0.11 eV (10% of its mean size), but for one case whose new search missed the lowest heap, by 2.0 eV."], "members": [{"member": "3 atoms", "note": "Its flat form's atoms differ in height by 1.0 Å, so that form isn't a level layer. In PBEsol its lone adatom is another, from a wider search. Its own record lists doubts.", "r²SCAN+rVV10": 0.79, "PBEsol": 0.77, "rev-vdW-DF2": 0.71}, {"member": "4 atoms", "note": "In PBEsol its lone adatom is another, from a wider search. Its own record lists doubts.", "r²SCAN+rVV10": 0.13, "PBEsol": 0.39, "rev-vdW-DF2": 0.49, "HSE06+D3(BJ)": -0.02}, {"member": "5 atoms", "note": "Its flat form's atoms differ in height by 1.0 Å, so that form isn't a level layer. In PBEsol its lone adatom is another, from a wider search. Its own record lists doubts.", "r²SCAN+rVV10": -0.08, "PBEsol": -0.47, "rev-vdW-DF2": -0.15}, {"member": "6 atoms", "note": "Its flat form's atoms differ in height by 1.1 Å, so that form isn't a level layer. In PBEsol its lone adatom is another, from a wider search. Its own record lists doubts.", "r²SCAN+rVV10": -0.56, "PBEsol": -1.16, "rev-vdW-DF2": -0.77, "HSE06+D3(BJ)": -0.5}], "agreement": {"margin": 0.05, "all methods": {"on_each_member's_sign": {"agree": 3, "disagree": 0, "too_close_to_tell": 1}, "on_each_pair's_order": {"agree": 6, "disagree": 0}}, "PBEsol against r²SCAN+rVV10": {"on_each_member's_sign": {"agree": 4, "disagree": 0}, "on_each_pair's_order": {"agree": 6, "disagree": 0}, "mean_difference": -0.187, "mean_absolute_difference_as_percent_of_the_mean_size": 81.4, "mean_absolute_difference_in_changes_between_members_as_percent_of_their_mean_size": 69.2}, "rev-vdW-DF2 against r²SCAN+rVV10": {"on_each_member's_sign": {"agree": 4, "disagree": 0}, "on_each_pair's_order": {"agree": 6, "disagree": 0}, "mean_difference": 0.0, "mean_absolute_difference_as_percent_of_the_mean_size": 46.2, "mean_absolute_difference_in_changes_between_members_as_percent_of_their_mean_size": 40.4}, "HSE06+D3(BJ) against r²SCAN+rVV10": {"on_each_member's_sign": {"agree": 1, "disagree": 0, "too_close_to_tell": 1}, "on_each_pair's_order": {"agree": 1, "disagree": 0}, "mean_difference": -0.045, "mean_absolute_difference_as_percent_of_the_mean_size": 30.4, "mean_absolute_difference_in_changes_between_members_as_percent_of_their_mean_size": 30.4}}}]}